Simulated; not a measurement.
{"property": "nucleation of a metal on a surface: a small cluster, flat against heaped", "metal": "Zn", "atoms": 2, "substrate": "Ag(111)", "series": ["Zn clusters on Ag(111), by the number of atoms", "Clusters of 2 atoms on Ag(111), by the metal", "Clusters of 2 Zn atoms, by the substrate"], "slab": "The slab was cut from the bulk crystal, and its lowest 32 atoms are held. Its cell has 64 atoms.", "method": "Plane-wave PAW DFT, with a dipole correction, a 3×3 k-mesh and 0.15 eV of Gaussian smearing, from which the energies are extrapolated to none. r²SCAN+rVV10 (cutoff 450 eV) chose the structures. RPBE (420 eV) and PBEsol (420 eV) relaxed those again wherever they give a value, with no wider search. Each of these has its own lattice constant. In the DFT code each final energy had a search for lower electronic states with collinear spins, which doesn't try every magnetic order. There is no spin–orbit, zero-point or thermal term, and no vibrations were calculated. The free atom is in each method's lowest state, which needn't be the real atom's.", "search": "The learned potentials PET-MAD-S v1.6.0 and PET-OMat-S v1.0.0 (with D3) relaxed 200 random, grown and altered starts, and any that split or came within 4.3 Å of its periodic image was dropped. r²SCAN+rVV10 at 450 eV on a 2×2 k-mesh shifted off Γ began to relax 7 of their low structures, and went on with 4, of which 3 had the full settings. A potential also chose some of the relaxations' steps, but every structure here ends on DFT's own forces (at most 0.06 eV/Å, or 0.08 in the other relaxed methods).", "definitions": "A cluster is heaped if an atom sits on top of others, or stands over 1.2 Å above one and clearly further from the slab, so an upright one counts. Any other is called flat, and can be tilted, puckered or even three-dimensional. Either may be a saddle. One under which a bond of the slab has parted counts apart, as reacted. Reactions, alloying and defects weren't searched for. But for their difference, the energies are of the lower of flat and heaped, and a positive binding is a gain.", "known_errors": "This method missed our own marks against measurements. In r²SCAN+rVV10, dimers' binding on metals had a median error of 47% (0.09 eV; always guessing the measured median gives 34%), too strong in 6 of 14, with the right sign in 10 of 11 changes over 0.1 eV. Lone atoms' binding, nearly all on metals, had a median error of 26% (0.53 eV; always guessing the measured median gives 15%), too strong in 21 of 26, with the right sign in 48 of 62 changes over 0.1 eV. Whether the flat cluster of six is the lower gave the observed wetting in 50 of 59 pairs, and wrongly said 'wets' in 9 and 'does not wet' in 0, while guessing that metals alone are wetted gets 50. No nitride, silica or passivated face was among these. A search of twice the effort from another seed, on 25 random pairs of this sort, ended over 0.1 eV lower for 8 of 129 structures and as much higher for 1 (by at most 1.2 eV, or 11% of that one's binding against free atoms). It found 6 forms that the first hadn't, and missed 3. With a denser mesh (and a metal one layer thicker) or a wider sheet, the binding per atom of 12 clusters of four against free atoms moved by at most 0.09 eV (2%). Heaped less flat moved by at most 0.11 eV (10% of its mean size), but for one case whose new search missed the lowest heap, by 2.0 eV.", "energies_eV": {"heaped less flat, for the whole cluster (positive if flat is lower)": {"r²SCAN+rVV10": 0.71, "RPBE": 0.22, "PBEsol": 0.68}, "binding per atom, against lone adatoms": {"r²SCAN+rVV10": 0.07, "RPBE": 0.04, "PBEsol": 0.02}, "binding of the last atom, against a lone adatom": {"r²SCAN+rVV10": 0.14, "RPBE": 0.08, "PBEsol": 0.04}, "energy per atom over the bulk metal": {"r²SCAN+rVV10": 0.54, "RPBE": 0.35, "PBEsol": 0.46}, "binding per atom, against free atoms": {"r²SCAN+rVV10": 1.15, "RPBE": 0.39, "PBEsol": 1.13}}, "agreement_on_the_sign": {"heaped less flat, for the whole cluster (positive if flat is lower)": "all 3 methods agree", "binding per atom, against lone adatoms": "too close to tell, as a value is within 0.04 eV of zero"}, "structures_in_r²SCAN+rVV10": {"surface_cell_ang": [[11.53, 0.0], [5.77, 9.99]], "flat": {"shape": "a line", "raised_atoms": 0, "distances_between_neighbours_ang": [2.63], "each_atom's_nearest_in_the_slab_ang": ["Ag 2.62, Ag 2.64, Ag 2.65", "Ag 2.62, Ag 2.65, Ag 2.65"], "heights_over_the_clean_slab's_highest_atom_but_H_ang": [2.01, 2.01], "largest_move_of_a_slab_atom_but_H_ang": 0.11, "bader_charge_e": 0.3, "atoms'_Hirshfeld_moments_muB": [0.0, 0.0], "moment_of_the_cell_muB": 0.0, "work_function_eV": 4.26, "binding_within_the_cluster_lifted_off_and_frozen_eV": 0.03, "binding_of_that_frozen_cluster_to_the_slab_eV": 2.27, "distance_to_its_periodic_image_ang": 8.9, "atoms_from_its_middle_ang": ["Zn -1.31 0.01 0.00", "Zn 1.31 -0.01 0.00"], "nearest_slab_atoms_ang": ["Ag 0.00 -0.89 -2.09", "Ag -1.47 1.72 -2.01", "Ag 2.90 -0.82 -1.96", "Ag 1.46 1.72 -2.01", "Ag -2.90 -0.81 -1.96"]}, "heaped": {"shape": "a line", "raised_atoms": 1, "distances_between_neighbours_ang": [2.54], "each_atom's_nearest_in_the_slab_ang": ["Ag 4.39", "Ag 2.59, Ag 2.59, Ag 2.60"], "heights_over_the_clean_slab's_highest_atom_but_H_ang": [4.3, 1.94], "largest_move_of_a_slab_atom_but_H_ang": 0.05, "bader_charge_e": 0.29, "atoms'_Hirshfeld_moments_muB": [0.0, 0.0], "moment_of_the_cell_muB": 0.0, "work_function_eV": 3.88, "binding_within_the_cluster_lifted_off_and_frozen_eV": -0.02, "binding_of_that_frozen_cluster_to_the_slab_eV": 1.6, "distance_to_its_periodic_image_ang": 10.9, "atoms_from_its_middle_ang": ["Zn -0.44 0.19 1.18", "Zn 0.44 -0.19 -1.18"], "nearest_slab_atoms_ang": ["Ag 0.45 -1.89 -3.12", "Ag 1.92 0.66 -3.12", "Ag -1.04 0.66 -3.14"]}}, "lone_adatom": {"binding_against_the_free_atom_eV": {"r²SCAN+rVV10": 1.08, "RPBE": 0.35, "PBEsol": 1.11}, "in_r²SCAN+rVV10": {"each_atom's_nearest_in_the_slab_ang": ["Ag 2.61, Ag 2.61, Ag 2.61"], "heights_over_the_clean_slab's_highest_atom_but_H_ang": [1.96], "largest_move_of_a_slab_atom_but_H_ang": 0.05, "bader_charge_e": 0.19, "atoms'_Hirshfeld_moments_muB": [0.0], "moment_of_the_cell_muB": 0.0, "work_function_eV": 4.23}}, "free_atom's_unpaired_electrons": {"r²SCAN+rVV10": 0.0, "RPBE": 0.0, "PBEsol": 0.0}, "bulk_metal_cohesive_energy_eV": {"r²SCAN+rVV10": 1.69, "RPBE": 0.74, "PBEsol": 1.58}, "clean_slab_in_r²SCAN+rVV10": {"work_function_eV": 4.53}, "run_times": ["search for a cluster's structures on the learned potential PET-MAD-S v1.6.0, 2 runs (65 to 66 atoms): 110 to 446 s each on 8 vCPUs (AMD EPYC).", "search for a cluster's structures on the learned potential PET-OMat-S v1.0.0, 2 runs (65 to 66 atoms): 59 to 153 s each on 8 vCPUs (Intel Xeon).", "r²SCAN+rVV10 points of a first look at a cluster (first steps chosen on PET-MAD-S v1.6.0, corrected to them), in the DFT code, 5 runs (65 to 66 atoms): 17 to 27 s each on one H100.", "r²SCAN+rVV10 points of a first look at a cluster (first steps chosen on PET-OMat-S v1.0.0, corrected to them), in the DFT code, 6 runs (65 to 66 atoms): 15 to 22 s each on one H100.", "r²SCAN+rVV10 points that relax a cluster, with the search for lower states (first steps chosen on PET-OMat-S v1.0.0, corrected to them), in the DFT code, 4 runs (65 to 66 atoms): 33 to 35 s each on one H100.", "RPBE points that relax a cluster, with the search for lower states (first steps chosen on PET-OMat-S v1.0.0, corrected to them), in the DFT code, 2 runs (66 atoms): 26 to 30 s each on one H100.", "PBEsol points that relax a cluster, with the search for lower states (first steps chosen on PET-OMat-S v1.0.0, corrected to them), in the DFT code, 2 runs (66 atoms): 22 s each on one H100.", "r²SCAN+rVV10 single points of a cluster lifted off its slab, with the search for lower states, in the DFT code, 2 runs (2 atoms): 9 to 12 s each on one H100.", "r²SCAN+rVV10 relaxation of a bulk metal in the DFT code, 2 runs (1 to 2 atoms): 8 to 10 s each on 8 vCPUs (AMD EPYC).", "r²SCAN+rVV10 relaxation of a clean slab (64 atoms): 332 s on 16 vCPUs (AMD EPYC).", "test of whether clusters break a slab's bonds, on the learned potential PET-MAD-S v1.6.0 (68 atoms): 58 s on 4 vCPUs (Intel Xeon).", "test of whether clusters break a slab's bonds, on the learned potential PET-OMat-S v1.0.0 (68 atoms): 32 s on 4 vCPUs (Intel Xeon).", "r²SCAN+rVV10 points that relax a cluster, with the search for lower states (first steps chosen on PET-MAD-S v1.6.0, corrected to them), in the DFT code (65 atoms): 34 s on one H100.", "RPBE relaxation of a bulk metal in the DFT code, 2 runs (1 to 2 atoms): 8 s each on 8 vCPUs (AMD EPYC).", "RPBE relaxation of a clean slab, 2 runs (64 atoms): 20 to 197 s each on 16 vCPUs (AMD EPYC).", "RPBE points that relax a cluster, with the search for lower states (first steps chosen on PET-MAD-S v1.6.0, corrected to them), in the DFT code (65 atoms): 26 s on one H100.", "PBEsol relaxation of a bulk metal in the DFT code, 2 runs (1 to 2 atoms): 8 s each on 8 vCPUs (AMD EPYC).", "PBEsol relaxation of a clean slab, 2 runs (64 atoms): 19 to 202 s each on 16 vCPUs (AMD EPYC).", "PBEsol points that relax a cluster, with the search for lower states (first steps chosen on PET-MAD-S v1.6.0, corrected to them), in the DFT code (65 atoms): 23 s on one H100.", "r²SCAN+rVV10 single point of a clean slab, with the search for lower states, in the DFT code (64 atoms): 331 s on 16 vCPUs (AMD EPYC).", "r²SCAN+rVV10 states of a free atom in the DFT code (1 atoms): 23 s on 8 vCPUs (AMD EPYC).", "RPBE single point of a clean slab, with the search for lower states, in the DFT code (64 atoms): 211 s on 16 vCPUs (AMD EPYC).", "RPBE states of a free atom in the DFT code (1 atoms): 7 s on 8 vCPUs (AMD EPYC).", "PBEsol single point of a clean slab, with the search for lower states, in the DFT code (64 atoms): 175 s on 16 vCPUs (AMD EPYC).", "PBEsol states of a free atom in the DFT code (1 atoms): 11 s on 8 vCPUs (AMD EPYC)."]}